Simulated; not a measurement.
{"formula": "Ra2AcRuO6", "space_group": "R-3", "property": "effective masses", "method": {"name": "r²SCAN without spin–orbit coupling or phonons, as the bare bands' conductivity masses, averaged over each edge's carriers at 300 K", "program": "The DFT code and BoltzTraP2 26.3.1"}, "notes": ["A carrier's mass is the harmonic mean over directions.", "The distance to the next band is the least at one k-point, among the states within 0.1 eV of the edge.", "The masses are averaged over magnetic domains.", "Spin–orbit coupling on its heavy atoms can change the masses markedly.", "The moments are held in their order, which a real crystal may have lost at 300 K. Another order, even of nearly the same energy, can halve or double a heavy mass.", "The remaining notes are on the crystal's structure and ground state.", "Nearly all the compounds of Ra from which the hull is built are copies of like elements' compounds, so a missing competing phase is likelier than usual.", "The magnetic orders were compared without spin–orbit coupling, which is strong on Ru, and can change which is lowest.", "r²SCAN can choose the wrong magnetic order, or give one to a crystal that really has none."], "caution": "Some of these results are doubtful; see the notes after them.", "values": {"electron_mass_mₑ": 1.1, "electron_masses_by_direction_mₑ": {"in the ab plane": 1.2, "along c": 1.1}, "electron_density_of_states_mass_mₑ": 1.5, "effective_density_of_conduction_states_at_300_K_per_cm3": 4.7e+19, "distance_to_the_next_conduction_band_of_its_spin_eV": 0.39, "hole_mass_mₑ": 3.6, "hole_masses_by_direction_mₑ": {"in the ab plane": 3.7, "along c": 3.4}, "hole_density_of_states_mass_mₑ": 4.3, "effective_density_of_valence_states_at_300_K_per_cm3": 2.2e+20, "distance_to_the_next_valence_band_of_its_spin_eV": 0.13}, "structure": {"cell": {"a": 6.213, "c": 15.097}, "sites": [["Ra", "6c", 0, 0, 0.251], ["Ac", "3a", 0, 0, 0], ["Ru", "3b", 0, 0, 0.5], ["O", "18f", 0.0368, 0.4896, 0.2417]], "relaxed_in": "r²SCAN", "starting_structure": "a guess, made by putting other elements into another crystal's structure, with its cell estimated from like compounds, by learned potentials and a fit to DFT's volumes"}, "ground_state": {"method": "r²SCAN", "program": "dft", "energy_above_hull_meV_per_atom": 0, "magnetic_order": "antiferromagnetic"}, "notes_on_the_results": {"notes": ["The gap of these bands, 1.25 eV, is well under HSE06's, 2.51, so their edges may be other states than the real ones, or have other shapes.", "The magnetic cell is twice as large as the crystal's primitive cell. That folds the bands, so the next band can be the same one, brought from another wavevector.", "The remaining notes are on the crystal's structure and ground state.", "Without a U, the gap in r²SCAN of a compound with moments on an open d shell can be several times too narrow."], "on_the_method": {"known_error": "We have no test on magnets or on bands as narrow as its holes', whose masses depend strongly on the functional, and whose real carriers often hop as small polarons."}}, "run_times": {"this_property": ["r²SCAN single point with band energies, 5 runs (20 atoms, 108 k-points, spin-polarised): from 72 s (bands at 266 k-points) to 4.5 min (bands at 320 k-points) on 16 vCPUs, summing to 15 min.", "BoltzTraP2, band interpolation and Boltzmann transport (20 atoms, 12 bands, 589 irreducible k-points): 7 s on 4 vCPUs (Intel Xeon).", "Together these used 3.9 vCPU-hours."]}}